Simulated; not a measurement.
{"material": "P-3m1 GeSb₄Te₇(0001) on P2₁/m PbTi₃O₇(001)", "family": "junctions of semiconductors and insulators", "design": {"substrate": "PbTi3O7", "film": "GeSb4Te7", "fit": 1}, "method": "Our DFT code. r²SCAN+rVV10 with PAW at 480 eV and a dipole correction, on two stoichiometric slabs that meet at one interface, in vacuum. A metal's slab is about 12 Å thick, and another's about 18 to 22 Å, or less in the densest crystals. The learned potential PET-MAD, with D3, thins the strained film, relaxes each slab's far face, and searches the placings of a few stored endings. It moves a magnetic metal, and some other magnets, only as a whole, and those thin as a usual metal does. For up to three pairs of endings, DFT then relaxes up to 6 Å on each side of the interface, with the rest of the film rigid, and the same atoms of each slab alone. The values are those of the pair with the highest work of separation less the cost of its two cuts, which is the potential's less what the bare slabs gain in DFT. Band edges are the unstrained bulk crystals' in HSE06, plus spin–orbit shifts from r²SCAN in VASP where an element is as heavy as Cu (in a magnet, only with Se, Br, Te or I). They are lined up by the atoms' potentials in each slab's middle, and followed to the interface along any field there. Where a metal's carriers enter r²SCAN's own bands, they are read just behind the relaxed atoms. The crystals were relaxed once beforehand in VASP's r²SCAN+rVV10, and PET-MAD ranked their faces.", "check_against_measurements": {"summary": "The valence offsets were compared with published measurements on 103 pairs, whatever face was measured, and the conduction offsets on 40, many of them derived from measured gaps. They were 0.91 and 0.93 eV off (root mean square). Half of the valence offsets were within 0.38 eV, but 19 missed by over 1 eV, and the worst by 3.9 eV. Sorted afterwards, those with a face that is said to be made neutral by a partly filled plane, or with a warning of a field, did no better than predicting no change, and those with a gap of over 6 eV were about 1.2 eV off. The work and the dipole are unchecked. About a fifth of the library was added after this comparison: most of its magnets, ordered alloys and semimetals, every crystal of over 24 atoms, and those with Pr, Nd or a noble gas.", "properties": {"valence offset": {"bar": "missed, with a mean error in a change of 0.92 eV, against a bar of 0.35 and 1.76 for predicting no change", "least_change_taken_as_resolved": "0.95 eV"}, "conduction offset": {"bar": "missed, with a mean error in a change of 0.70 eV, against a bar of 0.35 and 1.42 for predicting no change", "least_change_taken_as_resolved": "0.95 eV"}}}, "no_result": "The band edges of bulk GeSb₄Te₇ couldn't be calculated, so no DFT was run on the interface. The electrons did not reach self-consistency.", "run_times": ["r²SCAN+rVV10 potentials and edges of a bulk crystal in our DFT code, 2 runs (12 to 22 atoms): 17 to 18 s each on 16 vCPUs (AMD EPYC).", "HSE06 band edges of a bulk crystal in our DFT code (22 atoms): 10 s on 60 vCPUs (AMD EPYC).", "HSE06 band edges of a bulk crystal in our DFT code (12 atoms): 36 s on 16 vCPUs (AMD EPYC).", "structure search with the learned potential PET-MAD and D3 (124 atoms): 388 s on 16 vCPUs (Intel Xeon)."]}